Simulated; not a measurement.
{"series": "The slip by 1/3[-1 2 -1 0] on (1 0 -1 0) in hcp Hf, by biaxial strain", "what_changes": "the biaxial strain", "about": "These values are gathered from the members' own records, and the series may have further members that aren't given here. A pair of members is compared in the methods that have both. The methods disagree on it if two put it in opposite orders, each by more than any stated margin, and it's otherwise too close to tell if one is within that margin. Signs are counted likewise. A percentage is null where the mean size is within the margin. Agreement between methods doesn't show that they're right.", "quantities": [{"quantity": "the highest energy on the straight path, in mJ/m²", "methods_and_checks": [{"for": ["−2% of biaxial strain", "+2% of biaxial strain"], "about": "r²SCAN relaxed a member in the DFT code, with plane waves and PAW, and any other functional is a single point on that structure, scaled to its own volume but for HSE06 and TASK. The strain lies in the fault's plane, and the crystal is free along the normal. The energy of slip hasn't been checked against measurements. The effect of strain or of carriers hasn't been checked against measurements."}, {"for": ["none"], "about": "r²SCAN relaxed a member in the DFT code, with plane waves and PAW, and any other functional is a single point on that structure, scaled to its own volume but for HSE06 and TASK. The energy of slip hasn't been checked against measurements."}], "members": [{"member": "−2% of biaxial strain", "r2SCAN": 284.0, "PBEsol": 231.0, "RPBE": 258.0, "LDA": 200.0}, {"member": "none", "r2SCAN": 402.0, "PBEsol": 353.0, "RPBE": 375.0, "LDA": 324.0}, {"member": "+2% of biaxial strain", "r2SCAN": 496.0, "PBEsol": 452.0, "RPBE": 466.0, "LDA": 426.0}], "agreement": {"margin": 5.0, "all methods": {"on_each_member's_sign": {"agree": 3, "disagree": 0}, "on_each_pair's_order": {"agree": 3, "disagree": 0}}, "PBEsol against r2SCAN": {"on_each_member's_sign": {"agree": 3, "disagree": 0}, "on_each_pair's_order": {"agree": 3, "disagree": 0}, "mean_difference": -48.7, "mean_absolute_difference_as_percent_of_the_mean_size": 12.4, "mean_absolute_difference_in_changes_between_members_as_percent_of_their_mean_size": 4.2}, "RPBE against r2SCAN": {"on_each_member's_sign": {"agree": 3, "disagree": 0}, "on_each_pair's_order": {"agree": 3, "disagree": 0}, "mean_difference": -27.7, "mean_absolute_difference_as_percent_of_the_mean_size": 7.0, "mean_absolute_difference_in_changes_between_members_as_percent_of_their_mean_size": 1.9}, "LDA against r2SCAN": {"on_each_member's_sign": {"agree": 3, "disagree": 0}, "on_each_pair's_order": {"agree": 3, "disagree": 0}, "mean_difference": -77.3, "mean_absolute_difference_as_percent_of_the_mean_size": 19.6, "mean_absolute_difference_in_changes_between_members_as_percent_of_their_mean_size": 6.6}}}]}